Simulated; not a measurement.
{"series": "Ordered monolayers: R = undec-10-enyl; bare GaN(10-10); 3.04 molecules per nm²", "what_changes": "the head", "about": "These values are gathered from the members' own records, and the series may have further members that aren't given here. A pair of members is compared in the methods that have both. The methods disagree on it if two put it in opposite orders, each by more than any stated margin, and it's otherwise too close to tell if one is within that margin. Signs are counted likewise. A percentage is null where the mean size is within the margin. Agreement between methods doesn't show that they're right.", "quantities": [{"quantity": "the energy of the equation, per molecule, in eV", "methods_and_checks": ["Plane-wave PAW DFT in VASP 6.6.1, at 0 K with no vibrations. rev-vdW-DF2 relaxed the structures, and r²SCAN+rVV10, optB88-vdW and BEEF-vdW are single points on those. These calculations missed our marks against measured monolayers, as their changes of work function are off by 69 to 87%, mostly too negative, and their energies are unchecked. A second, harder search of 55 random layers found a packing over 0.1 eV lower for 3 of them, by up to 0.3 eV (16%). It moved their changes of work function, which depend strongly on the packing, by about 0.14 eV (12%) on average, and by up to 1.6 eV."], "members": [{"member": "R–COOH → RCOO* + H*", "rev-vdW-DF2": -4.18, "r²SCAN+rVV10": -4.49, "optB88-vdW": -4.66, "BEEF-vdW": -3.85}, {"member": "R–PO(OH)₂ → RPO₃H* + H*", "note": "Protons moved as it relaxed. In each cell the molecules have given 2 to the face, where by the equation they give 1. The values are of the relaxed structure.", "rev-vdW-DF2": -5.83, "r²SCAN+rVV10": -6.27, "optB88-vdW": -6.33, "BEEF-vdW": -5.39}, {"member": "R–SH → RS* + H*", "rev-vdW-DF2": -3.57, "r²SCAN+rVV10": -3.82, "optB88-vdW": -3.99, "BEEF-vdW": -3.12}], "agreement": {"margin": 0.1, "all methods": {"on_each_member's_sign": {"agree": 3, "disagree": 0}, "on_each_pair's_order": {"agree": 3, "disagree": 0}}, "r²SCAN+rVV10 against rev-vdW-DF2": {"on_each_member's_sign": {"agree": 3, "disagree": 0}, "on_each_pair's_order": {"agree": 3, "disagree": 0}, "mean_difference": -0.333, "mean_absolute_difference_as_percent_of_the_mean_size": 7.4, "mean_absolute_difference_in_changes_between_members_as_percent_of_their_mean_size": 8.4}, "optB88-vdW against rev-vdW-DF2": {"on_each_member's_sign": {"agree": 3, "disagree": 0}, "on_each_pair's_order": {"agree": 3, "disagree": 0}, "mean_difference": -0.467, "mean_absolute_difference_as_percent_of_the_mean_size": 10.3, "mean_absolute_difference_in_changes_between_members_as_percent_of_their_mean_size": 3.5}, "BEEF-vdW against rev-vdW-DF2": {"on_each_member's_sign": {"agree": 3, "disagree": 0}, "on_each_pair's_order": {"agree": 3, "disagree": 0}, "mean_difference": 0.407, "mean_absolute_difference_as_percent_of_the_mean_size": 9.0, "mean_absolute_difference_in_changes_between_members_as_percent_of_their_mean_size": 5.3}}}, {"quantity": "the change of work function, in eV", "methods_and_checks": ["Plane-wave PAW DFT in VASP 6.6.1, at 0 K with no vibrations. rev-vdW-DF2 relaxed the structures, and r²SCAN+rVV10, optB88-vdW and BEEF-vdW are single points on those. These calculations missed our marks against measured monolayers, as their changes of work function are off by 69 to 87%, mostly too negative, and their energies are unchecked. A second, harder search of 55 random layers found a packing over 0.1 eV lower for 3 of them, by up to 0.3 eV (16%). It moved their changes of work function, which depend strongly on the packing, by about 0.14 eV (12%) on average, and by up to 1.6 eV."], "members": [{"member": "R–COOH → RCOO* + H*", "rev-vdW-DF2": -1.12, "r²SCAN+rVV10": -1.09, "optB88-vdW": -1.12, "BEEF-vdW": -1.02}, {"member": "R–PO(OH)₂ → RPO₃H* + H*", "note": "Protons moved as it relaxed. In each cell the molecules have given 2 to the face, where by the equation they give 1. The values are of the relaxed structure.", "rev-vdW-DF2": 0.68, "r²SCAN+rVV10": 0.82, "optB88-vdW": 0.7, "BEEF-vdW": 0.86}, {"member": "R–SH → RS* + H*", "rev-vdW-DF2": -0.06, "r²SCAN+rVV10": 0.02, "optB88-vdW": -0.05, "BEEF-vdW": 0.06}], "agreement": {"margin": 0.3, "all methods": {"on_each_member's_sign": {"agree": 2, "disagree": 0, "too_close_to_tell": 1}, "on_each_pair's_order": {"agree": 3, "disagree": 0}}, "r²SCAN+rVV10 against rev-vdW-DF2": {"on_each_member's_sign": {"agree": 2, "disagree": 0, "too_close_to_tell": 1}, "on_each_pair's_order": {"agree": 3, "disagree": 0}, "mean_difference": 0.0833, "mean_absolute_difference_as_percent_of_the_mean_size": 13.4, "mean_absolute_difference_in_changes_between_members_as_percent_of_their_mean_size": 6.1}, "optB88-vdW against rev-vdW-DF2": {"on_each_member's_sign": {"agree": 2, "disagree": 0, "too_close_to_tell": 1}, "on_each_pair's_order": {"agree": 3, "disagree": 0}, "mean_difference": 0.01, "mean_absolute_difference_as_percent_of_the_mean_size": 1.6, "mean_absolute_difference_in_changes_between_members_as_percent_of_their_mean_size": 1.1}, "BEEF-vdW against rev-vdW-DF2": {"on_each_member's_sign": {"agree": 2, "disagree": 0, "too_close_to_tell": 1}, "on_each_pair's_order": {"agree": 3, "disagree": 0}, "mean_difference": 0.133, "mean_absolute_difference_as_percent_of_the_mean_size": 21.5, "mean_absolute_difference_in_changes_between_members_as_percent_of_their_mean_size": 4.4}}}]}